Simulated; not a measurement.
{"formula": "Sr10Ge6F", "space_group": "I-42m", "property": "orbital make-up of the electronic states", "method": {"name": "r²SCAN, with Löwdin's projections of the states", "program": "our DFT code", "known_error": "In our tests on 61 crystals, our DFT code and VASP agreed within 0.05 eV on a centre and 1 point on a share nine times in ten, but another choice of orbitals often changes a share by 10 to 60% of itself, and typically moves a centre by 0.1 eV, or by 0.3 for an early metal's d and 0.7 for a metal's p."}, "notes": ["Our DFT code projects the states on free atoms' orbitals, made orthogonal by Löwdin's method, and our own script averages over energy, so counts and shares are approximate.", "A shell's centre is the mean energy of the middle 80% of its filled states, over all its element's atoms, and its marks are the means around their 10% and 90% points. Its count includes its share of the bonds, so a formally empty shell has one too.", "What a shell has below the lowest energy that is counted, as in the 2s bands of N, O and F, is left out, so its count can be short.", "Energies are from the Fermi level, and states are counted down to −12 eV, or −17 for Ge 4s. A shell may have gaps between its marks, so its centre is a mean and needn't be a level. Weight in a distant band can pull a mark far out, and the centre too.", "Densities of states are of both spins, and are converged to about 5%, except beside narrow peaks and in dips. Those at the Fermi level are averaged over about 0.1 eV, so beside a steep edge they take in its tail.", "The rest of the states lies in shells that aren't named, such as most elements' outer s, or in no orbital, as between the atoms. Most metals' empty p shells aren't projected on, so their neighbours' counts and shares take in part of that weight.", "The empty d shell of Sr is projected on for the shares, and not for the counts.", "The d shell of Sr is wide enough to take in part of the neighbours' states, so its weight at the Fermi level can be too high."], "caution": "The crystal's structure or ground state is in some doubt; see the notes after the results.", "structure": {"cell": {"a": 8.112, "c": 15.778}, "sites": [["Sr", "4d", 0, 0.5, 0.25], ["Sr", "8i", 0.1679, 0.1679, 0.1007], ["Sr", "8i", 0.1784, 0.1784, 0.3907], ["Ge", "4c", 0, 0.5, 0], ["Ge", "8i", 0.1122, 0.1122, 0.7485], ["F", "2a", 0, 0, 0]], "relaxed_in": "r²SCAN", "starting_structure": "a guess, made by putting other elements into another crystal's structure, and relaxing or resizing it with learned potentials"}, "values": {"filled_shells": {"Ge 4s": {"electrons_per_atom": 1.7, "centre_eV": -7.33, "lower_mark_eV": -8.9, "upper_mark_eV": -5.7}, "Ge 4p": {"electrons_per_atom": 4.1, "centre_eV": -1.1, "lower_mark_eV": -2.6, "upper_mark_eV": -0.2}, "F 2p": {"electrons_per_atom": 5.8, "centre_eV": -6.87, "lower_mark_eV": -7.0, "upper_mark_eV": -6.7}}, "states_at_the_fermi_level_per_eV_per_atom": 0.49, "mean_states_per_eV_per_atom_in_ranges_from_the_fermi_level": {"−1.5 to 0 eV": 0.83, "−0.3 to 0 eV": 1.02, "0 to 0.3 eV": 0.22, "0 to 1.5 eV": 0.21}, "shares_at_the_fermi_level_percent": {"Ge 4p": 57, "Sr 4d": 39, "the rest": 4}, "states_at_the_fermi_level_per_eV_per_atom_of_its_element": {"Sr 4d": 0.32, "Ge 4s": 0.004, "Ge 4p": 0.78, "F 2p": 0.008}}, "ground_state": {"method": "r²SCAN", "program": "our DFT code", "energy_above_hull_meV_per_atom": 3, "magnetic_order": "ferromagnetic", "kind_of_order_is_decided_in_this_method": false}, "notes_on_the_results": {"notes": ["Within 1.5 eV of the Fermi level the density of states, per eV and atom and averaged over about 0.1 eV, is highest (1.13) at −0.60 eV. It stays above half of that from −1.23 to −0.03 eV. Within 1.5 eV of the Fermi level it is lowest (0.050) at +1.15 eV.", "The remaining notes are on the crystal's structure and ground state.", "The magnetic order is undecided, since a rougher run with opposed spins, which are slight within the atomic spheres, ended near or below parallel spins and wasn't followed up. DFT often gives a metal weak moments that the real one lacks, so this one's may not be real."]}, "run_times": {"this_property": ["Our DFT code, r²SCAN single point with density of states, 6 runs (17 atoms, 9×9×9 k-mesh for the density of states, spin-polarised): from 3.2 min (5×5×5 k-mesh) to 6.8 min (8×8×8 k-mesh) on 16 vCPUs (AMD EPYC), summing to 32 min.", "Of these, the runs added for the analysis of the shells (methods run: r²SCAN) used 4.3 vCPU-hours.", "Of these, the runs added for the analysis of the Fermi level (methods run: r²SCAN) used 4.2 vCPU-hours.", "A calculation may also rest on runs that weren't added for it."]}}